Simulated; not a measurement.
{"material": "Fm-3m TaN(100) on P-4m2 AlInAs₂(100) [zincblende (110)]", "family": "metals on semiconductors and insulators", "design": {"substrate": "AlInAs2", "film": "TaN Fm-3m", "fit": 1}, "method": "One abrupt interface between two stoichiometric slabs in vacuum, at 0 K, with the film strained to the substrate. Indices are on the axes of each space group's standard setting. Each crystal was relaxed beforehand in r²SCAN+rVV10 in VASP. The learned potential PET-MAD ranked its faces and endings, and with D3 chose the arrangement, and but for magnetic metals and some other magnets set the film's thinning and inner displacements and each slab's far face, which DFT holds as they are. r²SCAN+rVV10 in our DFT code (PAW, 480 eV, dipole correction) relaxed up to 6 Å on each side of the interface, and the same atoms of each slab alone, for up to three pairs of endings. The values are those of the pair with the highest work of separation less the cost of its two cuts, which is the potential's less what the bare slabs gain in DFT. Band edges are those of the unstrained bulk crystals in HSE06, plus any spin–orbit shift from r²SCAN in VASP, lined up by the atoms' potentials in each slab's middle, and followed to the interface along any field there.", "check_against_measurements": {"summary": "The barriers were compared with published measurements on 249 pairs, whatever face was measured and with a pair's two barriers related by its measured gap, and were 0.45 eV off for electrons and 0.53 for holes (root mean square), with the largest misses on wide gaps. Their differences between two substrates under one metal beat predicting none, though for electrons only narrowly without the gaps of over 5 eV, but those between two metals on one substrate didn't: they were 0.44 eV off against 0.38, though 70% of those measured at 0.2 eV or more had the right sign. The works were compared with those of 62 pairs, mostly from liquid drops on ceramics or glass and then raised by 28% (the median by which the solid metals' calculated surface energies exceed their liquids' measured surface tensions), and were 0.76 J/m² too high on average, most of all on nitrides, SiC and diamond, and their differences were worse than predicting none (1.04 against 0.54 J/m²). The dipole is unchecked. Where two metals' barriers were calculated to differ by 0.65 eV or more, the measured difference was typically a third of that, so a ranking of metals is the calculation's, and may not hold in real contacts. The 25 electron barriers that were calculated at 0.6 eV or less, with 1.5 eV or more for holes, were 0.5 eV too low on average. About a fifth of the library was added after this comparison: most of its magnets, ordered alloys and semimetals, every crystal of over 24 atoms, and those with Pr, Nd or a noble gas. Eleven electron barriers with those metals, seven of them Cr's, were then 0.77 eV off, or 0.43 without Cr on BN, which was 2.2 eV too low. Three more were stopped unfinished.", "properties": {"electron barrier": {"bar": "missed, with an error in a change of substrate of 0.63 eV, against a bar of 0.40 and 1.31 for predicting no change", "least_change_taken_as_resolved": "0.65 eV"}, "hole barrier": {"bar": "missed, with an error in a change of substrate of 0.80 eV, against a bar of 0.40 and 1.71 for predicting no change", "least_change_taken_as_resolved": "0.8 eV"}}, "failed": {"a barrier's change between two metals on one substrate": "an error of 0.44 eV, against a bar of 0.40 and 0.38 for predicting no change", "work of separation": "an error in a change of 1.04 J/m², against a bar of 0.45 and 0.54 for predicting no change"}}, "known_limit": "Against measurements of liquid metals on crystals with a gap, this method's works of separation did worse than predicting no change. They are those of ideal, clean faces, and can be many times the measured ones, above all on diamond, SiC and nitrides.", "warnings": ["Under this face, AlInAs₂'s ordered cell has planes with unlike shares of In and Al, where a random alloy's are alike. So its bare levels and the values belong to this ordering and ending, and needn't be the alloy's.", "AlInAs₂ is a small ordered cell, which stands for a crystal whose mixed atoms are usually disordered. Its gap and band edges may differ from a random one's by a few tenths of an eV.", "Nothing tests how far the two crystals would react in time, or whether this interface could be grown. Other faces, endings or oxygen contents can give very different values."], "caution": "Some of these results are doubtful; see the notes after them.", "substrate": {"formula": "AlInAs2", "space_group": "P-4m2", "lattice_lengths_A": [4.14, 4.14, 5.898], "face": "(100)", "cells_in_the_ending": 1, "outer_planes_before_relaxing": "AlAs, InAs at 2.1 Å", "on_the_relaxed_bare_face": "each element's outermost atom lies at a depth of 0.0 Å for As, 0.8 Å for Al and 2.2 Å for In", "hse06_gap_eV": 1.4, "r2scan_rvv10_gap_without_spin_orbit_coupling_eV": 1.22, "spin_orbit_coupling_included": true, "bare_ionisation_energy_eV": 5.45, "bare_electron_affinity_eV": 4.05}, "film": {"formula": "TaN", "space_group": "Fm-3m", "lattice_lengths_A": [4.389, 4.389, 4.389], "face": "(100)", "cells_in_the_ending": 1, "outer_planes_before_relaxing": "TaN, TaN at 2.2 Å", "on_the_relaxed_bare_face": "each element's outermost atom lies at a depth of 0.0 Å for N and 0.4 Å for Ta", "note": "The lattice lengths are the unstrained crystal's, and the bare levels the strained film's.", "bare_work_function_eV": 3.16}, "fit": "8 cells of TaN(100) on 3 of AlInAs₂(100), with [011] along [001], in 73.3 Å² and 168 atoms; the film is strained by +0.1% and −5.0% in the plane and +1.5% along its normal", "values": {"electron_barrier_eV": 1.02, "hole_barrier_eV": 0.38, "work_of_separation_J_per_m2": 1.58, "shortest_distance_across_A": 1.92, "interface_dipole_eV": -1.91}, "standard_errors": {"work_of_separation_J_per_m2": 0.04, "electron_barrier_eV": 0.15, "hole_barrier_eV": 0.15, "interface_dipole_eV": 0.21, "shortest_distance_across_A": 0.43}, "definitions": {"electron_barrier_eV": "The substrate's conduction edge less the Fermi level.", "hole_barrier_eV": "The Fermi level less the substrate's valence edge.", "work_of_separation_J_per_m2": "The energy to part the interface into two relaxed slabs, with the film still strained.", "shortest_distance_across_A": "The shortest distance between an atom of the substrate and one of the film.", "interface_dipole_eV": "How far joining raises the film's levels against the substrate's, from where a common vacuum level puts them.", "standard_errors": "Rough allowances for tied endings, a field in a slab, charge in r²SCAN's bands or a semimetal's gap on the k-mesh. They aren't statistical, and leave out the method's own error."}, "search": ["the learned potential PET-MAD, with D3's dispersion, relaxed 32 placings of 2 pairs of endings, and has a work of separation of 0.92 J/m² for this one", "AlInAs₂ ends, before relaxing and in one cell of its face, in AlAs, InAs at 2.1 Å", "TaN ends, before relaxing and in one cell of its face, in TaN, TaN at 2.2 Å", "AlInAs₂'s indices are on its ordered cell's axes, and its (100) is the (110) face of its parent zincblende"], "other_endings": ["in the same DFT with AlInAs₂ ending in InAs, AlAs at 2.1 Å, which ranks 0.08 J/m² behind: electron barrier 0.71 eV, hole barrier 0.69 eV, dipole −1.48 eV and work of separation 1.50 J/m², with a bare ionisation energy of 5.33 eV for AlInAs₂ and Ta–As nearest across (its joined cell's furthest atom, of N, moved 0.84 Å)", "another pair of endings ties with the first, in this ranking or in the potential's alone, so its values could have come first"], "bonding": "shortest distance across 1.92 Å (N–Al, the film's atom first); contacts within 1.17 times their covalent radii and 0.7 Å of both atoms' shortest: N–Al 1.4 per nm² at 1.92 Å, Ta–As 5.5 per nm² at 2.68–2.89 Å, Ta–Al 5.5 per nm² at 2.82–3.20 Å", "structure": {"cell_A": [[0.0, 5.898, 0.0], [-12.419, 0.0, 0.0], [0.0, 0.0, 50.4]], "symbols": "In As Al As In As Al As In As Al As In As Al As In As Al As In As Al As In As Al As In As Al As In As Al As In As Al As In As Al As In As Al As In As Al As In As Al As In As Al As In As Al As In As Al As In As Al As Ta N Ta N Ta N Ta N Ta N Ta N Ta N Ta N Ta N Ta N Ta N Ta N Ta N Ta N Ta N Ta N Ta N Ta N Ta N Ta N Ta N Ta N Ta N Ta N Ta N Ta N Ta N Ta N Ta N Ta N Ta N Ta N Ta N Ta N Ta N Ta N Ta N Ta N Ta N Ta N Ta N Ta N Ta N Ta N Ta N Ta N Ta N Ta N", "substrate_atoms": 72, "positions_from_the_learned_potential_A": [[-8.28, 5.46, 7.29], [-6.21, 4.08, 6.64], [-6.21, 2.95, 8.82], [-8.28, 1.6, 8.88], [-8.28, 5.88, 10.98], [-6.21, 4.27, 10.94], [-6.21, 2.95, 13.02], [-8.28, 1.6, 13.02], [-8.28, 0.0, 15.09], [-6.21, 4.3, 15.09], [-6.21, 2.95, 17.16], [-8.28, 1.6, 17.16], [-8.28, 0.0, 19.23], [-6.21, 4.3, 19.23], [-6.21, 2.95, 21.3], [-8.28, 1.6, 21.3], [-8.28, 0.0, 23.37], [-6.21, 4.3, 23.37], [-6.21, 2.94, 25.43], [-8.28, 1.58, 25.48], [-8.21, 5.89, 27.59], [-6.19, 4.23, 27.53], [-6.11, 3.02, 29.7], [-8.35, 1.6, 29.69], [-4.14, 5.46, 7.29], [-2.07, 4.08, 6.64], [-2.07, 2.95, 8.82], [-4.14, 1.6, 8.88], [-4.14, 5.88, 10.98], [-2.07, 4.27, 10.94], [-2.07, 2.95, 13.02], [-4.14, 1.6, 13.02], [-4.14, 0.0, 15.09], [-2.07, 4.3, 15.09], [-2.07, 2.95, 17.16], [-4.14, 1.6, 17.16], [-4.14, 0.0, 19.23], [-2.07, 4.3, 19.23], [-2.07, 2.95, 21.3], [-4.14, 1.6, 21.3], [-4.14, 0.0, 23.37], [-2.07, 4.3, 23.37], [-2.08, 2.92, 25.4], [-4.15, 1.58, 25.47], [-4.14, 5.86, 27.54], [-2.08, 4.27, 27.44], [-2.18, 3.07, 29.57], [-4.07, 1.42, 29.68], [-0.0, 5.46, 7.29], [-10.35, 4.08, 6.64], [-10.35, 2.95, 8.82], [-12.42, 1.6, 8.88], [-12.42, 5.88, 10.98], [-10.35, 4.27, 10.94], [-10.35, 2.95, 13.02], [0.0, 1.6, 13.02], [0.0, 0.0, 15.09], [-10.35, 4.3, 15.09], [-10.35, 2.95, 17.16], [0.0, 1.6, 17.16], [0.0, 0.0, 19.23], [-10.35, 4.3, 19.23], [-10.35, 2.95, 21.3], [0.0, 1.6, 21.3], [0.0, 0.0, 23.37], [-10.35, 4.3, 23.37], [-10.34, 2.94, 25.4], [-12.42, 1.6, 25.45], [-0.08, 0.02, 27.55], [-10.36, 4.4, 27.38], [-10.38, 2.7, 29.04], [-0.04, 1.64, 29.64], [-7.48, 2.51, 43.39], [-9.03, 1.04, 43.76], [-9.01, 1.04, 41.45], [-7.46, 2.52, 41.17], [-7.48, 2.52, 38.91], [-9.03, 1.04, 39.19], [-9.01, 0.98, 36.93], [-7.54, 2.55, 36.65], [-7.5, 2.57, 34.45], [-8.98, 1.01, 34.67], [-8.96, 1.0, 32.29], [-7.43, 2.49, 32.31], [-4.38, 2.51, 43.39], [-5.93, 1.04, 43.76], [-5.91, 1.04, 41.45], [-4.36, 2.52, 41.17], [-4.38, 2.52, 38.91], [-5.93, 1.04, 39.19], [-5.95, 1.09, 36.93], [-4.31, 2.48, 36.66], [-4.32, 2.46, 34.45], [-5.98, 1.08, 34.68], [-5.82, 0.99, 32.38], [-4.33, 2.55, 32.31], [-1.27, 2.51, 43.39], [-2.82, 1.04, 43.76], [-2.8, 1.04, 41.45], [-1.25, 2.52, 41.17], [-1.27, 2.52, 38.91], [-2.82, 1.04, 39.19], [-2.78, 0.99, 36.93], [-1.31, 2.55, 36.63], [-1.32, 2.58, 34.38], [-2.75, 1.01, 34.68], [-2.88, 0.99, 32.3], [-1.24, 2.49, 32.21], [-10.59, 2.51, 43.39], [-12.14, 1.04, 43.76], [-12.12, 1.04, 41.45], [-10.57, 2.52, 41.17], [-10.59, 2.52, 38.91], [-12.14, 1.04, 39.19], [-12.16, 1.08, 36.91], [-10.54, 2.48, 36.61], [-10.56, 2.45, 34.37], [-12.2, 1.07, 34.64], [-12.13, 1.01, 32.25], [-10.54, 2.53, 32.16], [-7.48, 5.46, 43.39], [-9.03, 3.99, 43.76], [-9.01, 3.99, 41.45], [-7.46, 5.47, 41.17], [-7.48, 5.46, 38.91], [-9.03, 3.99, 39.19], [-9.07, 4.04, 36.93], [-7.43, 5.43, 36.61], [-7.44, 5.42, 34.38], [-9.09, 4.01, 34.66], [-9.0, 4.02, 32.41], [-7.42, 5.45, 32.09], [-4.38, 5.46, 43.39], [-5.93, 3.99, 43.76], [-5.91, 3.99, 41.45], [-4.36, 5.47, 41.17], [-4.38, 5.46, 38.91], [-5.93, 3.99, 39.19], [-5.9, 3.94, 36.93], [-4.43, 5.5, 36.62], [-4.37, 5.51, 34.39], [-5.86, 3.95, 34.69], [-5.92, 3.99, 32.34], [-4.33, 5.38, 32.11], [-1.27, 5.46, 43.39], [-2.82, 3.99, 43.76], [-2.8, 3.99, 41.45], [-1.25, 5.47, 41.17], [-1.27, 5.46, 38.91], [-2.82, 3.99, 39.19], [-2.84, 4.04, 36.94], [-1.2, 5.43, 36.59], [-1.27, 5.4, 34.33], [-2.89, 4.02, 34.79], [-2.72, 3.99, 32.14], [-1.25, 5.46, 32.0], [-10.59, 5.46, 43.39], [-12.14, 3.99, 43.76], [-12.12, 3.99, 41.45], [-10.57, 5.47, 41.17], [-10.59, 5.46, 38.91], [-12.14, 3.99, 39.19], [-12.1, 3.94, 36.92], [-10.64, 5.5, 36.58], [-10.6, 5.51, 34.34], [-12.09, 3.95, 34.63], [-12.1, 4.02, 32.37], [-10.54, 5.44, 32.02]], "relaxed_positions_A": [[-8.28, 5.46, 7.29], [-6.21, 4.08, 6.64], [-6.21, 2.95, 8.82], [-8.28, 1.6, 8.88], [-8.28, 5.88, 10.98], [-6.21, 4.27, 10.94], [-6.21, 2.95, 13.02], [-8.28, 1.6, 13.02], [-8.28, 0.0, 15.09], [-6.21, 4.3, 15.09], [-6.21, 2.95, 17.16], [-8.28, 1.6, 17.16], [-8.28, 0.0, 19.23], [-6.21, 4.3, 19.23], [-6.21, 2.95, 21.3], [-8.28, 1.6, 21.3], [-8.28, 0.0, 23.37], [-6.21, 4.3, 23.37], [-6.21, 2.92, 25.41], [-8.29, 1.59, 25.46], [-8.25, 5.86, 27.52], [-6.18, 4.3, 27.43], [-6.15, 3.15, 29.58], [-8.19, 1.62, 29.54], [-4.14, 5.46, 7.29], [-2.07, 4.08, 6.64], [-2.07, 2.95, 8.82], [-4.14, 1.6, 8.88], [-4.14, 5.88, 10.98], [-2.07, 4.27, 10.94], [-2.07, 2.95, 13.02], [-4.14, 1.6, 13.02], [-4.14, 0.0, 15.09], [-2.07, 4.3, 15.09], [-2.07, 2.95, 17.16], [-4.14, 1.6, 17.16], [-4.14, 0.0, 19.23], [-2.07, 4.3, 19.23], [-2.07, 2.95, 21.3], [-4.14, 1.6, 21.3], [-4.14, 0.0, 23.37], [-2.07, 4.3, 23.37], [-2.07, 2.92, 25.41], [-4.14, 1.58, 25.46], [-4.14, 5.9, 27.56], [-2.1, 4.3, 27.43], [-2.13, 3.15, 29.58], [-4.14, 1.54, 29.69], [-0.0, 5.46, 7.29], [-10.35, 4.08, 6.64], [-10.35, 2.95, 8.82], [-12.42, 1.6, 8.88], [-12.42, 5.88, 10.98], [-10.35, 4.27, 10.94], [-10.35, 2.95, 13.02], [0.0, 1.6, 13.02], [0.0, 0.0, 15.09], [-10.35, 4.3, 15.09], [-10.35, 2.95, 17.16], [0.0, 1.6, 17.16], [0.0, 0.0, 19.23], [-10.35, 4.3, 19.23], [-10.35, 2.95, 21.3], [0.0, 1.6, 21.3], [0.0, 0.0, 23.37], [-10.35, 4.3, 23.37], [-10.35, 2.96, 25.46], [-12.41, 1.59, 25.46], [-0.03, -0.03, 27.52], [-10.35, 4.32, 27.53], [-10.35, 2.76, 29.44], [-0.09, 1.62, 29.54], [-7.25, 2.85, 43.66], [-8.8, 1.37, 44.03], [-8.79, 1.38, 41.72], [-7.23, 2.85, 41.44], [-7.25, 2.85, 39.18], [-8.81, 1.38, 39.46], [-8.9, 1.37, 37.04], [-7.34, 2.86, 36.86], [-7.08, 2.82, 34.37], [-8.72, 1.37, 34.7], [-8.82, 1.35, 32.13], [-7.3, 2.81, 32.22], [-4.15, 2.85, 43.66], [-5.7, 1.37, 44.03], [-5.68, 1.38, 41.72], [-4.13, 2.85, 41.44], [-4.15, 2.85, 39.18], [-5.7, 1.38, 39.46], [-5.73, 1.38, 37.19], [-4.14, 2.86, 36.99], [-4.15, 2.82, 34.39], [-5.64, 1.38, 35.11], [-5.61, 1.33, 32.16], [-4.14, 2.89, 32.23], [-1.04, 2.85, 43.66], [-2.59, 1.37, 44.03], [-2.58, 1.38, 41.72], [-1.02, 2.85, 41.44], [-1.04, 2.85, 39.18], [-2.6, 1.38, 39.46], [-2.56, 1.38, 37.19], [-0.95, 2.86, 36.86], [-1.21, 2.82, 34.37], [-2.65, 1.38, 35.11], [-2.68, 1.33, 32.16], [-0.99, 2.81, 32.22], [-10.36, 2.85, 43.66], [-11.91, 1.37, 44.03], [-11.89, 1.38, 41.72], [-10.34, 2.85, 41.44], [-10.36, 2.85, 39.18], [-11.91, 1.38, 39.46], [-11.81, 1.37, 37.04], [-10.36, 2.89, 36.41], [-10.35, 2.82, 34.31], [-11.99, 1.37, 34.7], [-11.89, 1.35, 32.13], [-10.35, 2.99, 31.35], [-7.25, 5.8, 43.66], [-8.8, 4.32, 44.03], [-8.79, 4.33, 41.72], [-7.23, 5.8, 41.44], [-7.25, 5.8, 39.18], [-8.81, 4.33, 39.46], [-8.91, 4.34, 37.11], [-7.33, 5.79, 36.85], [-7.08, 5.83, 34.36], [-8.71, 4.33, 34.5], [-8.91, 4.26, 32.3], [-7.29, 5.75, 32.2], [-4.15, 5.8, 43.66], [-5.7, 4.32, 44.03], [-5.68, 4.33, 41.72], [-4.13, 5.8, 41.44], [-4.15, 5.8, 39.18], [-5.7, 4.33, 39.46], [-5.72, 4.33, 37.16], [-4.14, 5.8, 36.98], [-4.15, 5.85, 34.39], [-5.63, 4.34, 35.01], [-5.75, 4.24, 32.15], [-4.14, 5.66, 32.17], [-1.04, 5.8, 43.66], [-2.59, 4.32, 44.03], [-2.58, 4.33, 41.72], [-1.02, 5.8, 41.44], [-1.04, 5.8, 39.18], [-2.6, 4.33, 39.46], [-2.57, 4.33, 37.16], [-0.96, 5.79, 36.85], [-1.21, 5.83, 34.36], [-2.66, 4.34, 35.01], [-2.54, 4.24, 32.15], [-1.0, 5.75, 32.19], [-10.36, 5.8, 43.66], [-11.91, 4.32, 44.03], [-11.89, 4.33, 41.72], [-10.34, 5.8, 41.44], [-10.36, 5.8, 39.18], [-11.91, 4.33, 39.46], [-11.8, 4.34, 37.11], [-10.36, 5.76, 36.36], [-10.35, 5.82, 34.25], [-12.0, 4.33, 34.5], [-11.8, 4.25, 32.3], [-10.35, 5.76, 31.83]], "largest_force_eV_per_A": 0.045}, "notes_on_the_results": {"warnings": ["The joined cell has rearranged, moving an atom of N in TaN by 1.3 Å, and another search could end elsewhere."]}, "run_times": ["structure search with the learned potential PET-MAD and D3 (168 atoms): 182 s on 16 vCPUs (Intel Xeon).", "r²SCAN+rVV10 potentials and edges of a bulk crystal in our DFT code (4 atoms): 4 s on 16 vCPUs (AMD EPYC).", "HSE06 band edges of a bulk crystal in our DFT code (4 atoms): 7 s on 16 vCPUs (AMD EPYC).", "r²SCAN+rVV10 relaxation of a slab in our DFT code, 9 runs (72 to 168 atoms): 69 to 3,061 s each on 16 vCPUs (AMD EPYC).", "r²SCAN+rVV10 single point of a slab in our DFT code, 2 runs (168 atoms): 306 to 379 s each on 60 vCPUs (AMD EPYC, Intel Xeon).", "r²SCAN+rVV10 single point of a slab in our DFT code, 3 runs (72 to 96 atoms): 139 to 182 s each on 16 vCPUs (AMD EPYC)."]}